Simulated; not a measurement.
{"reaction": "MoO2Br2 + Si(OH)2(OSiH3)2 → MoO(OSi(OH)(OSiH3)2)(OH)Br2", "site": "Si(OH)2(OSiH3)2 stands for a geminal silanol. The surface is silica.", "what": "Addition across Mo=O. It breaks H–O, and makes Mo–O and H–O.", "about": "In area-selective deposition, unwanted growth often starts at a few sites or flaws of the surface that should stay bare. This is one first reaction at such a site, of a precursor, a fragment of one, an inhibitor, a co-reactant or a by-product. The second reactant is a small molecule that stands for one site of a surface, and its other groups only cap the bonds that would go on into the solid. It's free in the gas, so it lacks the solid's stiffness, crowding and neighbouring sites, and a cap that bends round and binds can set a value or a trend. Each molecule is taken as a monomer, though some dimerise, as many of Al's do. The entropies and rates are those of two free molecules, so they don't give a chance of sticking to a surface. The reaction was listed by rule, so the same pair may react faster in another way, and its molecules may never have been made. A complex may be held by a cap, and needn't be the lowest. Formulas show which atoms were joined at the start, and no multiple bonds.", "method": {"program": "PySCF 2.15.1, in Gaussian basis sets with density fitting. Elements beyond Kr have scalar-relativistic core potentials, and lighter ones no relativity.", "search": "The learned potential OrbMol-v2 searched each molecule's shapes, conformers and spins. It sought the path from random guesses with the bonds half made, and by drawing the free molecules together, and followed each saddle down on both sides. Isomers of one complex are taken to interconvert freely.", "structures": "The lowest few forms of each molecule and the lowest path's saddles were relaxed in ωB97X-D3(BJ), in def2-TZVP with def2-SVP on C and H. So were that path's intermediates, and the reactants' complex and the deepest one where the potential binds them by over 34 kJ/mol, in one whole spin. That functional also gave the harmonic vibrations (by finite differences), the dipoles, the Mayer bond orders and the Hirshfeld charges, whose free atoms are spherical, spin-restricted Hartree–Fock ones.", "energies": "Single points on those structures in def2-TZVPD, with no counterpoise correction. ωB97M-V is the main method, and each molecule has the spin that is lowest in it. Open shells are unrestricted, and so is a singlet saddle, pair's complex or molecule with a partly filled d shell, where ωB97X-D3(BJ) finds that lower. Those states were tested for stability only in that functional, from which the others start. The d⁰ molecules of Cr, Ru and Os were tested too, unless a doubt says otherwise, but are taken as open shells only where all four functionals prefer that by 8 kJ/mol or more, since exact exchange favours it. Other singlet molecules are restricted and untested. r²SCAN has no exact exchange, and usually puts barriers too low. Spin–orbit coupling is left out, but for the levels of free O, OH and halogen atoms, which are from separate first-order PBE0 runs in our DFT code.", "thermal_terms": "Ideal gases at 1 bar, of rigid rotors with unscaled harmonic vibrations, each in one conformer. The entropy of modes under about 100 cm⁻¹ is damped by Grimme's formula. All the methods share these terms.", "rates": "Transition-state theory from the free reactants over each saddle, with Eckart's tunnelling. That is in series with their meeting, as hard spheres 5 Å across, and with the products' parting, by detailed balance with such a meeting (or for a single product, with its falling apart at kT/h). They're forward rates, in the limit of high pressure, with any complex in a steady state. An error of 10 kJ/mol changes one eightfold at 300 °C. The shared entropies' error can be tenfold too, and isn't in the spread."}, "known_errors": ["Against measurements on small molecules, ωB97M-V missed three of our five marks. Its reaction enthalpies are off by 7 kJ/mol on average (8%) in 27 cases with no transition metal, which passed, and by 20 (24%) in 14 with one, which missed. Its 16 rates of abstraction are off threefold on average, which passed. Its 12 other rates are off twentyfold, and their changes between like cases by 106%, which missed. The worst are its only two of transition metals: Ti(NMe2)4 with NH3 is ten million times too slow, for no known reason, and Fe(CO)4 with H2, which changes spin, 20,000 times too fast. Its 20 activation energies are off by 7 kJ/mol (42%), which missed. In that order CCSD(T), which lacks that Ti case, is off by 6%, 16%, elevenfold, eightfold and 21%. Four more cases have no calculated rate. Nearly all the rates are of silanes and germanes, and none is of Mo, W, Ru, Rh or Ir, nor of an exchange between centres, a silylation, an addition to an oxo or a transfer of O.", "In 47 random cases with a rate, most of them small, a separate search from other random starts gave one over ten times higher in 1 (2%), by 300,000 times, and over ten times lower in 2.", "DFT refines only the potential's lowest saddle for a stage, unless that fails. ", "No site's model was checked against a measurement on a surface. So a small difference between two sites may be chance."], "molecules": {"MoO2Br2": {"spin": "singlet", "charges_e": ["Mo +0.83"], "dipole_D": 1.25, "symmetry_number": 2}, "Si(OH)2(OSiH3)2": {"spin": "singlet", "reacting_bonds": ["H–O 0.96 Å, order 0.93"], "dipole_D": 1.16, "symmetry_number": 1}, "MoO(OSi(OH)(OSiH3)2)(OH)Br2": {"spin": "singlet", "reacting_bonds": ["Mo–O 1.83 Å, order 1.00", "H–O 0.96 Å, order 0.93"], "charges_e": ["Mo +0.89"], "dipole_D": 2.87, "symmetry_number": 1}}, "the_parted_bond_in_the_product": "H–O 4.08 Å, order 0.00", "reaction_enthalpy_at_298_K_kJ_mol": {"ωB97M-V": -28.5, "PW6B95-D3(BJ)": -37.4, "PBE0-D3(BJ)": -33.5, "r²SCAN-D4": -34.1, "range": "8.9 kJ/mol, 27% of their mean size", "signs": "agree"}, "of_which_zero_point_kJ_mol": 5.6, "reaction_entropy_at_298_K_J_mol_K": -209.9, "ωB97M-V_reaction_free_energy_at_1_bar_kJ_mol": {"100 °C": 50.4, "200 °C": 71.9, "300 °C": 93.3, "400 °C": 114.6}, "paths": [{"whole_spin": "singlet", "tries": 224, "path": "The lowest found. A lower one may exist.", "stages": [{"saddle_between": "the reactants' complex and the product, by descents on the potential, whose saddle is like this one", "imaginary_mode_cm-1": "1392i", "enthalpy_over_the_free_reactants_at_298_K_kJ_mol": {"ωB97M-V": 60.8, "PW6B95-D3(BJ)": 48.9, "PBE0-D3(BJ)": 49.9, "r²SCAN-D4": 44.8, "range": "16.0 kJ/mol, 31% of their mean size", "signs": "agree"}, "of_which_zero_point_kJ_mol": -3.9, "entropy_at_298_K_J_mol_K": -220.6, "parting": ["H–O 1.27 Å, order 0.35"], "forming": ["Mo–O 2.10 Å, order 0.56", "H–O 1.17 Å, order 0.53"], "charge_on_the_first_reactants_atoms_e": 0.09, "structure_Å": "Mo 0.00 0.00 0.00; Br 1.30 -1.22 1.58; Br 1.91 0.56 -1.46; O -0.70 -1.16 -0.91; O -1.33 0.63 0.99; O 0.41 3.29 -2.78; H 1.04 2.62 -3.07; Si 0.04 3.33 -1.20; O -0.60 1.91 -0.65; H -1.29 1.62 0.38; O 1.31 3.69 -0.26; Si 2.01 3.01 1.06; H 3.40 2.60 0.77; H 1.24 1.80 1.47; H 1.97 3.97 2.19; O -1.10 4.46 -1.02; Si -1.97 5.43 -2.03; H -2.73 4.61 -3.00; H -1.07 6.36 -2.75; H -2.91 6.20 -1.18"}], "lowest_complexes_found": [{"what": "the reactants' complex", "enthalpy_over_the_free_reactants_at_298_K_kJ_mol": {"ωB97M-V": -44.8, "PW6B95-D3(BJ)": -44.9, "PBE0-D3(BJ)": -41.6, "r²SCAN-D4": -39.8, "range": "5.1 kJ/mol, 12% of their mean size", "signs": "agree"}, "entropy_at_298_K_J_mol_K": -196.1, "parting": ["H–O 0.96 Å, order 0.91"], "forming": ["Mo–O 3.99 Å, order 0.00", "H–O 2.29 Å, order 0.00"], "other_bonds_between_the_two": ["Mo–O 2.44 Å, order 0.22"], "charge_on_the_first_reactants_atoms_e": -0.04}]}], "rates": {"°C": [100, 200, 300, 400], "log10_rate_constant_cm3_per_molecule_and_s": {"ωB97M-V": [-25.9, -24.2, -23.0, -22.2], "PW6B95-D3(BJ)": [-24.2, -22.9, -22.0, -21.3], "PBE0-D3(BJ)": [-24.4, -23.0, -22.1, -21.3], "r²SCAN-D4": [-23.7, -22.4, -21.6, -20.9], "range": [2.2, 1.8, 1.4, 1.3]}, "ωB97M-V_log10_chance_per_collision": [-16.2, -14.6, -13.5, -12.7], "ωB97M-V_limited_at_300_°C_by": "a saddle", "ωB97M-V_tunnelling_factor_at_the_highest_saddle": [4.3, 2.3, 1.8, 1.5]}, "run_times": ["search over shapes, conformers and spins, with the learned potential OrbMol-v2, 3 runs (5 to 20 atoms): 17 to 141 s each on 4 vCPUs (AMD EPYC).", "ωB97X-D3(BJ) relaxations and vibrations, and single points in four functionals, in PySCF, 2 runs (5 to 15 atoms): 280 to 1,181 s each on 8 vCPUs (AMD EPYC).", "ωB97X-D3(BJ) relaxations and vibrations, and single points in four functionals, in PySCF (20 atoms): 4,812 s on 32 vCPUs (AMD EPYC).", "search for a reaction's path, with the learned potential OrbMol-v2, 2 runs (20 atoms): 635 to 814 s each on 16 vCPUs (AMD EPYC).", "ωB97X-D3(BJ) saddle search and vibrations, and single points in four functionals, in PySCF (20 atoms): 2,471 s on 32 vCPUs (AMD EPYC).", "ωB97X-D3(BJ) relaxation of a complex, its vibrations, and single points in four functionals, in PySCF (20 atoms): 3,206 s on 32 vCPUs (Intel Xeon)."]}